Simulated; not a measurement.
{"material": "Fm-3m Cu(100) on P-4m2 InGaP₂(001) [zincblende (100)]", "family": "metals on semiconductors and insulators", "design": {"substrate": "InGaP2", "film": "Cu", "fit": 1}, "method": "One abrupt interface between two stoichiometric slabs in vacuum, at 0 K, with the film strained to the substrate. Indices are on the axes of each space group's standard setting. Each crystal was relaxed beforehand in r²SCAN+rVV10 in VASP. The learned potential PET-MAD ranked its faces and endings, and with D3 chose the arrangement, and but for magnetic metals and some other magnets set the film's thinning and inner displacements and each slab's far face, which DFT holds as they are. r²SCAN+rVV10 in our DFT code (PAW, 480 eV, dipole correction) relaxed up to 6 Å on each side of the interface, and the same atoms of each slab alone, for up to three pairs of endings. The values are those of the pair with the highest work of separation less the cost of its two cuts, which is the potential's less what the bare slabs gain in DFT. Band edges are those of the unstrained bulk crystals in HSE06, plus any spin–orbit shift from r²SCAN in VASP, lined up by the atoms' potentials in each slab's middle, and followed to the interface along any field there.", "check_against_measurements": {"summary": "The barriers were compared with published measurements on 249 pairs, whatever face was measured and with a pair's two barriers related by its measured gap, and were 0.45 eV off for electrons and 0.53 for holes (root mean square), with the largest misses on wide gaps. Their differences between two substrates under one metal beat predicting none, though for electrons only narrowly without the gaps of over 5 eV, but those between two metals on one substrate didn't: they were 0.44 eV off against 0.38, though 70% of those measured at 0.2 eV or more had the right sign. The works were compared with those of 62 pairs, mostly from liquid drops on ceramics or glass and then raised by 28% (the median by which the solid metals' calculated surface energies exceed their liquids' measured surface tensions), and were 0.76 J/m² too high on average, most of all on nitrides, SiC and diamond, and their differences were worse than predicting none (1.04 against 0.54 J/m²). The dipole is unchecked. Where two metals' barriers were calculated to differ by 0.65 eV or more, the measured difference was typically a third of that, so a ranking of metals is the calculation's, and may not hold in real contacts. The 25 electron barriers that were calculated at 0.6 eV or less, with 1.5 eV or more for holes, were 0.5 eV too low on average. About a fifth of the library was added after this comparison: most of its magnets, ordered alloys and semimetals, every crystal of over 24 atoms, and those with Pr, Nd or a noble gas. Eleven electron barriers with those metals, seven of them Cr's, were then 0.77 eV off, or 0.43 without Cr on BN, which was 2.2 eV too low. Three more were stopped unfinished.", "properties": {"electron barrier": {"bar": "missed, with an error in a change of substrate of 0.63 eV, against a bar of 0.40 and 1.31 for predicting no change", "least_change_taken_as_resolved": "0.65 eV"}, "hole barrier": {"bar": "missed, with an error in a change of substrate of 0.80 eV, against a bar of 0.40 and 1.71 for predicting no change", "least_change_taken_as_resolved": "0.8 eV"}}, "failed": {"a barrier's change between two metals on one substrate": "an error of 0.44 eV, against a bar of 0.40 and 0.38 for predicting no change", "work of separation": "an error in a change of 1.04 J/m², against a bar of 0.45 and 0.54 for predicting no change"}}, "warnings": ["Under this face, InGaP₂'s ordered cell has planes with unlike shares of In and Ga, where a random alloy's are alike. So its bare levels and the values belong to this ordering and ending, and needn't be the alloy's.", "InGaP₂ is a small ordered cell, which stands for a crystal whose mixed atoms are usually disordered. Its gap and band edges may differ from a random one's by a few tenths of an eV.", "Nothing tests how far the two crystals would react in time, or whether this interface could be grown. Other faces, endings or oxygen contents can give very different values."], "caution": "Some of these results are doubtful; see the notes after them.", "substrate": {"formula": "InGaP2", "space_group": "P-4m2", "lattice_lengths_A": [3.985, 3.985, 5.709], "face": "(001)", "cells_in_the_ending": 2, "outer_planes_before_relaxing": "Ga, P₂ at 1.3 Å, In₂ at 2.9 Å", "on_the_relaxed_bare_face": "each element's outermost atom lies at a depth of 0.0 Å for Ga, 0.1 Å for P and 1.7 Å for In", "hse06_gap_eV": 1.78, "r2scan_rvv10_gap_without_spin_orbit_coupling_eV": 1.39, "spin_orbit_coupling_included": true, "bare_ionisation_energy_eV": 5.34, "bare_electron_affinity_eV": 3.56}, "film": {"formula": "Cu", "space_group": "Fm-3m", "lattice_lengths_A": [3.569, 3.569, 3.569], "face": "(100)", "cells_in_the_ending": 1, "outer_planes_before_relaxing": "Cu, Cu at 1.8 Å", "note": "The lattice lengths are the unstrained crystal's, and the bare levels the strained film's.", "bare_work_function_eV": 4.6}, "fit": "5 cells of Cu(100) on 2 of InGaP₂(001), with [031] along [110], in 31.8 Å² and 67 atoms; the film is strained by −0.1% and −0.1% in the plane and +0.3% along its normal", "values": {"electron_barrier_eV": 1.05, "hole_barrier_eV": 0.73, "work_of_separation_J_per_m2": 1.8, "shortest_distance_across_A": 2.28, "interface_dipole_eV": -0.01}, "standard_errors": {}, "definitions": {"electron_barrier_eV": "The substrate's conduction edge less the Fermi level.", "hole_barrier_eV": "The Fermi level less the substrate's valence edge.", "work_of_separation_J_per_m2": "The energy to part the interface into two relaxed slabs, with the film still strained.", "shortest_distance_across_A": "The shortest distance between an atom of the substrate and one of the film.", "interface_dipole_eV": "How far joining raises the film's levels against the substrate's, from where a common vacuum level puts them."}, "search": ["the learned potential PET-MAD, with D3's dispersion, relaxed 32 placings of 2 pairs of endings, and has a work of separation of 2.02 J/m² for this one", "InGaP₂(001) is made neutral by a partly filled outer plane, and ends, before relaxing and in 2 cells of its face, in Ga, P₂ at 1.3 Å, In₂ at 2.9 Å", "InGaP₂'s indices are on its ordered cell's axes, and its (001) is the (100) face of its parent zincblende"], "other_endings": ["in the same DFT with InGaP₂ ending in In, P₂ at 1.5 Å, Ga₂ at 2.9 Å, which ranks 0.22 J/m² behind: electron barrier 0.80 eV, hole barrier 0.98 eV, dipole +0.67 eV and work of separation 1.65 J/m², with a bare ionisation energy of 4.91 eV for InGaP₂ and Cu–P nearest across (its joined cell's furthest atom, of In, moved 0.95 Å)"], "bonding": "shortest distance across 2.28 Å (Cu–P, the film's atom first); contacts within 1.17 times their covalent radii and 0.7 Å of both atoms' shortest: Cu–P 18.9 per nm² at 2.28–2.42 Å, Cu–Ga 12.6 per nm² at 2.54–2.60 Å", "structure": {"cell_A": [[3.985, 3.985, 0.0], [-3.985, 3.985, 0.0], [0.0, 0.0, 46.08]], "symbols": "Ga P P In In P P Ga Ga P P In In P P Ga Ga P P In In P P Ga Ga P P In In P P Ga Cu Cu Cu Cu Cu Cu Cu Cu Cu Cu Cu Cu Cu Cu Cu Cu Cu Cu Cu Cu Cu Cu Cu Cu Cu Cu Cu Cu Cu Cu Cu Cu Cu Cu Cu", "substrate_atoms": 32, "positions_from_the_learned_potential_A": [[-1.99, 5.98, 6.57], [1.99, 4.18, 6.65], [-1.99, 3.79, 6.65], [-0.0, 7.97, 8.29], [-0.0, 3.98, 8.29], [0.0, 5.97, 9.85], [-0.0, 1.99, 9.85], [1.99, 1.99, 11.15], [-1.99, 1.99, 11.15], [1.99, 3.98, 12.45], [-1.99, 3.98, 12.45], [0.0, 0.0, 14.0], [0.0, 3.98, 14.0], [0.0, 5.98, 15.55], [0.0, 1.99, 15.55], [1.99, 1.99, 16.86], [-1.99, 1.99, 16.86], [1.99, 3.98, 18.16], [-1.99, 3.98, 18.16], [0.0, 0.0, 19.71], [0.0, 3.98, 19.71], [0.0, 5.98, 21.26], [0.0, 1.99, 21.26], [1.99, 1.99, 22.57], [-1.99, 1.99, 22.57], [2.0, 3.97, 23.8], [-2.0, 4.01, 23.93], [3.92, 4.02, 25.46], [0.06, 4.11, 25.42], [-1.12, 6.62, 27.5], [-0.3, 2.12, 26.95], [1.28, 5.7, 27.16], [1.21, 1.77, 39.51], [-1.97, 4.16, 37.79], [1.21, 1.77, 36.01], [-1.97, 4.16, 34.25], [1.21, 1.77, 32.51], [-1.98, 4.18, 30.71], [1.15, 1.76, 28.79], [-0.38, 4.95, 39.51], [0.42, 3.36, 37.79], [-0.38, 4.96, 36.01], [0.42, 3.36, 34.25], [-0.38, 4.96, 32.5], [0.4, 3.37, 30.73], [-0.4, 4.94, 28.94], [0.42, 7.34, 39.51], [1.21, 5.75, 37.79], [0.42, 7.35, 36.01], [1.21, 5.75, 34.25], [0.42, 7.34, 32.49], [1.22, 5.74, 30.74], [0.46, 7.35, 28.99], [-1.18, 2.56, 39.51], [-0.38, 0.97, 37.79], [-1.18, 2.57, 36.01], [-0.38, 0.97, 34.25], [-1.18, 2.57, 32.5], [-0.35, 0.98, 30.75], [-1.18, 2.57, 29.0], [2.01, 4.16, 39.51], [-1.18, 6.55, 37.79], [2.01, 4.16, 36.01], [-1.18, 6.55, 34.25], [2.01, 4.16, 32.5], [-1.21, 6.54, 30.76], [2.01, 4.15, 29.01]], "relaxed_positions_A": [[-1.99, 5.98, 6.57], [1.99, 4.18, 6.65], [-1.99, 3.79, 6.65], [-0.0, 7.97, 8.29], [-0.0, 3.98, 8.29], [0.0, 5.97, 9.85], [-0.0, 1.99, 9.85], [1.99, 1.99, 11.15], [-1.99, 1.99, 11.15], [1.99, 3.98, 12.45], [-1.99, 3.98, 12.45], [0.0, 0.0, 14.0], [0.0, 3.98, 14.0], [0.0, 5.98, 15.55], [0.0, 1.99, 15.55], [1.99, 1.99, 16.86], [-1.99, 1.99, 16.86], [1.99, 3.98, 18.16], [-1.99, 3.98, 18.16], [0.0, 0.0, 19.71], [0.0, 3.98, 19.71], [0.0, 5.98, 21.26], [0.0, 1.99, 21.26], [1.99, 1.99, 22.57], [-1.99, 1.99, 22.57], [2.0, 3.97, 23.81], [-2.0, 4.01, 23.93], [3.92, 4.01, 25.47], [0.06, 4.13, 25.42], [-1.12, 6.63, 27.54], [-0.33, 2.12, 26.94], [1.27, 5.71, 27.17], [1.21, 1.77, 39.61], [-1.97, 4.16, 37.89], [1.21, 1.77, 36.1], [-1.97, 4.16, 34.35], [1.22, 1.77, 32.57], [-1.98, 4.18, 30.74], [1.16, 1.75, 28.81], [-0.38, 4.95, 39.61], [0.42, 3.36, 37.89], [-0.38, 4.96, 36.1], [0.42, 3.36, 34.35], [-0.38, 4.95, 32.56], [0.41, 3.37, 30.77], [-0.4, 4.93, 28.97], [0.42, 7.34, 39.61], [1.21, 5.75, 37.89], [0.42, 7.35, 36.1], [1.21, 5.75, 34.35], [0.42, 7.34, 32.55], [1.22, 5.74, 30.79], [0.46, 7.35, 29.03], [-1.18, 2.56, 39.61], [-0.38, 0.97, 37.89], [-1.18, 2.57, 36.1], [-0.38, 0.97, 34.35], [-1.18, 2.57, 32.56], [-0.35, 0.97, 30.79], [-1.17, 2.57, 29.02], [2.01, 4.16, 39.61], [-1.18, 6.55, 37.89], [2.01, 4.16, 36.1], [-1.18, 6.55, 34.35], [2.02, 4.16, 32.56], [-1.2, 6.54, 30.79], [2.01, 4.16, 29.04]], "largest_force_eV_per_A": 0.009}, "notes_on_the_results": {"known_limit": "Against measurements of liquid metals on crystals with a gap, this method's works of separation did worse than predicting no change. They are those of ideal, clean faces, and can be many times the measured ones, above all on diamond, SiC and nitrides. ", "warnings": ["InGaP₂'s bare levels, and so the dipole, are those of its partly filled plane, and may be far from a real surface's. So may the line-up, where the crystals hardly bond.", "The joined cell has rearranged, moving an atom of P in InGaP₂ by 1.4 Å, and another search could end elsewhere."]}, "run_times": ["structure search with the learned potential PET-MAD and D3 (67 atoms): 149 s on 16 vCPUs (AMD EPYC).", "r²SCAN+rVV10 potentials and edges of a bulk crystal in our DFT code (4 atoms): 5 s on 16 vCPUs (AMD EPYC).", "HSE06 band edges of a bulk crystal in our DFT code (4 atoms): 8 s on 16 vCPUs (AMD EPYC).", "r²SCAN+rVV10 relaxation of a slab in our DFT code, 5 runs (32 to 67 atoms): 19 to 377 s each on 16 vCPUs (AMD EPYC, Intel Xeon).", "r²SCAN+rVV10 single point of a slab in our DFT code, 5 runs (32 to 67 atoms): 40 to 132 s each on 16 vCPUs (AMD EPYC, Intel Xeon)."]}